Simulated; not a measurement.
{"series": "Ordered monolayers: R–PO(OH)₂ → RPO₃* + H₂; bare Mo(110); 4.09 molecules per nm²", "what_changes": "the tail", "about": "These values are gathered from the members' own records, and the series may have further members that aren't given here. A pair of members is compared in the methods that have both. The methods disagree on it if two put it in opposite orders, each by more than any stated margin, and it's otherwise too close to tell if one is within that margin. Signs are counted likewise. A percentage is null where the mean size is within the margin. Agreement between methods doesn't show that they're right.", "quantities": [{"quantity": "the energy of the equation, per molecule, in eV", "members": [{"member": "R = butyl", "rev-vdW-DF2": -3.51, "r²SCAN+rVV10": -3.7, "optB88-vdW": -3.77, "BEEF-vdW": -3.09}, {"member": "R = phenyl", "rev-vdW-DF2": -3.61, "r²SCAN+rVV10": -3.82, "optB88-vdW": -3.86, "BEEF-vdW": -3.17}, {"member": "R = octyl", "rev-vdW-DF2": -3.84, "r²SCAN+rVV10": -4.01, "optB88-vdW": -4.24, "BEEF-vdW": -3.38}, {"member": "R = dodecyl", "rev-vdW-DF2": -4.14, "r²SCAN+rVV10": -4.34, "optB88-vdW": -4.67, "BEEF-vdW": -3.56}, {"member": "R = octadecyl", "rev-vdW-DF2": -4.69, "r²SCAN+rVV10": -4.89, "optB88-vdW": -5.44, "BEEF-vdW": -4.02}], "agreement": {"margin": 0.1, "r²SCAN+rVV10 against rev-vdW-DF2": {"on_each_member's_sign": {"agree": 5, "disagree": 0}, "on_each_pair's_order": {"agree": 9, "disagree": 0, "too_close_to_tell": 1}, "mean_difference": -0.194, "mean_absolute_difference_as_percent_of_the_mean_size": 4.9, "mean_absolute_difference_in_changes_between_members_as_percent_of_their_mean_size": 3.1}, "optB88-vdW against rev-vdW-DF2": {"on_each_member's_sign": {"agree": 5, "disagree": 0}, "on_each_pair's_order": {"agree": 9, "disagree": 0, "too_close_to_tell": 1}, "mean_difference": -0.438, "mean_absolute_difference_as_percent_of_the_mean_size": 11.1, "mean_absolute_difference_in_changes_between_members_as_percent_of_their_mean_size": 43.9}, "BEEF-vdW against rev-vdW-DF2": {"on_each_member's_sign": {"agree": 5, "disagree": 0}, "on_each_pair's_order": {"agree": 9, "disagree": 0, "too_close_to_tell": 1}, "mean_difference": 0.514, "mean_absolute_difference_as_percent_of_the_mean_size": 13.0, "mean_absolute_difference_in_changes_between_members_as_percent_of_their_mean_size": 22.1}}}, {"quantity": "the change of work function, in eV"}]}